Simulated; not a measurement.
{"subject": "Diffusion of C along the coincidence interface of Ru(0001) with Ti-terminated TiN(111)", "series": ["Solutes and the host's own atoms diffusing along the coincidence interface of Ru(0001) with Ti-terminated TiN(111), in which the moving element changes", "Diffusion of C along interfaces of Ru (hcp), in which the liner or cap changes"], "method": "Plane-wave PAW r²SCAN, at a cutoff of 510 eV, with no spin–orbit coupling, zero-point energy, tunnelling or entropy. The periodic cell has 187 sites and one defect, 10.8 Å from its images. Its size is fixed, as are the atoms at its second interface, 12.9 Å away through the Ru and 9.5 Å on the other side. The perfect crystal's cell has 96 sites, and meshes that are about as dense. A learned potential proposed the defect's forms and the hops between them, some of several atoms at once, from 4.5 Å into the Ru, where heights are negative, to 1.0 Å beyond the interface. The guest wasn't tried on the sites of the TiN or inside that, where it may lie lower. An optimiser of ours then relaxed on r²SCAN's forces the forms that might be lowest, and the forms and saddles of the lowest routes, aiming at 0.03 eV/Å, on 4 k-points and with a Gaussian smearing of 0.25 eV. Those runs had no spin. For some lesser hop it found only a path that stays under the route's top, and no saddle. Hops in which atoms pass from site to site in a ring round the cell were left out. Each relaxed hop was traced from end to end, in steps that move no atom by more than about 1 Å, so a short one may have no points but its ends and its top. No frequencies were calculated. Each energy is a single point on 25 k-points, with a search for lower electronic states, extrapolated from a smearing of 0.15 eV. There the program solves a few k-points and interpolates to the rest, and the search's trials take a coarser mesh. The other methods are such single points on r²SCAN's deciding structures, on 25 k-points, scaled to their own volume of Ru: PBEsol (480 eV, lengths × 0.9954) and RPBE (480 eV, lengths × 1.0116). Lengths, charges and moments are r²SCAN's. A route is a chain of hops that carries C on without end, at least partly along the named direction, and its migration barrier is its highest point over that defect's lowest form. Each activation energy counts from the lowest state in its own cell, so where the interface binds the mover it can have a higher one than the crystal and still carry more. An activation energy adds the cost of forming that defect from the lowest state of C in the same cell, with the host's atoms taken from or given to the perfect crystal. C was made to travel only as an interstitial.", "known_errors": "In random cases without a gap, a second search, twice as hard and on another potential, changed the easiest direction's value by 0.03 eV on average (2% of the mean value), and by over 0.1 eV in 4 of 32, and the other direction's by 0.02 eV on average (1% of the mean value), and by over 0.1 eV in 3 of 32. In tests, mostly of metals' grain boundaries, a new search in a cell of about twice the area changed the easiest direction's value by 0.15 eV on average (8% of the mean value), and by over 0.1 eV in 7 of 12, and the other direction's by 0.13 eV on average (6% of the mean value), and by over 0.1 eV in 3 of 11. One ordered boundary or interface at 0 K isn't a real one, which is more disordered and has many routes.", "lab_check": "This sort missed its lab check, of activation energies along wires' interfaces. Differences between liners or caps were off by 0.39 eV, or 128% of their measured size. Real liners and caps are often amorphous, and ours are crystals.", "clean_interface": {"method": "r²SCAN", "surface_cells_of_wire_and_partner": [16, 13], "angle_between_their_shortest_lattice_vectors_deg": 13.9, "wire_strain_percent": 0, "partner_principal_strains_percent": [0.3, 0.3], "wire_thickness_A": 12.9, "partner_thickness_A": 9.5, "wire_atoms_in_a_full_layer": 16, "wire_atoms_added_at_the_interface": 0, "wires_outer_layers": [{"atoms": 16, "spacing_from_the_partners_first_layer_A": 2.24}], "pairs_across_the_interface": {"Ru-N": {"shortest_A": 3.45}, "Ru-Ti": {"shortest_A": 2.41, "within_3.67_A": {"pairs_per_nm2": 53.3, "mean_A": 2.99}}}, "work_of_separation_J_m2": 5.19, "work_of_parting_one_layer_within_the_wire_J_m2": 4.95, "found_by": "learned potentials' searches over translations and the number of the wire's atoms, with the lowest forms relaxed in r²SCAN. The orientation and termination were chosen, and the interface was kept sharp."}, "in_the_perfect_crystal": [{"defect": "C on a site", "searched": {"PET-MAD": {"starts": 5, "forms": 1}, "r²SCAN": {"forms": 1}}, "forms": [{"form": "A", "C": {"neighbours_A": {"Ru": [1.97, 1.97, 1.98, 1.98, 2.21]}, "next_atom_beyond_those_A": 3.15, "Voronoi_volume_A3": 11.5, "from_the_nearest_Ru_site_A": 1.59, "Bader_charge_e": -0.76}, "over_the_lowest_form_eV": {"r²SCAN": 0.0}}], "lowest_form_over_the_lowest_state_of_C_here_eV": {"r²SCAN": 1.9, "PBEsol": 2.12, "RPBE": 1.84}}, {"defect": "C as an interstitial", "searched": {"PET-MAD": {"starts": 23, "forms": 2, "paths": 15}, "r²SCAN": {"forms": 1, "paths": 1, "further_tops_looked_at": 1}}, "forms": [{"form": "A", "C": {"neighbours_A": {"Ru": [2.0, 2.0, 2.0, 2.0, 2.0, 2.0]}, "next_atom_beyond_those_A": 3.34, "Voronoi_volume_A3": 8.0, "Bader_charge_e": -0.9}, "over_the_lowest_form_eV": {"r²SCAN": 0.0}}], "lowest_form_over_the_lowest_state_of_C_here_eV": {"r²SCAN": 0.0, "PBEsol": 0.0, "RPBE": 0.0}, "main_hops": [{"hop": 1, "between_forms": ["A", "A"], "atoms_that_move_A": [["C", 2.13]], "C_at_the_top": {"neighbours_A": {"Ru": [1.83, 1.83, 1.83]}, "next_atom_beyond_those_A": 2.65, "Voronoi_volume_A3": 9.3, "Bader_charge_e": -0.63}, "top_over_its_two_ends_eV": {"r²SCAN": [1.46, 1.46]}, "top_over_the_lowest_form_eV": {"r²SCAN": 1.46}}], "lowest_route_in_any_direction": {"hops_in_a_repeat": 2, "repeat_A": 4.26, "highest_hop": 1, "migration_barrier_eV": {"r²SCAN": 1.46, "PBEsol": 1.58, "RPBE": 1.39}}}], "at_the_interface": [{"defect": "C on a site", "searched": {"PET-MAD": {"starts": 28, "forms": 13}, "r²SCAN": {"forms": 1}}, "forms": [{"form": "A", "C": {"height_A": -0.13, "neighbours_A": {"Ru": [1.92, 2.0, 2.02], "Ti": [2.05, 2.21, 2.22]}, "next_atom_beyond_those_A": 2.94, "Voronoi_volume_A3": 8.9, "from_the_nearest_Ru_site_A": 1.67, "Bader_charge_e": -1.28}, "over_the_lowest_form_eV": {"r²SCAN": 0.0}}], "lowest_form_over_the_lowest_state_of_C_here_eV": {"r²SCAN": 1.71, "PBEsol": 1.86, "RPBE": 1.62}}, {"defect": "C as an interstitial", "searched": {"PET-MAD": {"starts": 144, "forms": 35, "paths": 237}, "r²SCAN": {"forms": 9, "paths": 8, "further_tops_looked_at": 6}}, "forms": [{"form": "A", "C": {"height_A": -0.08, "neighbours_A": {"Ru": [1.92, 1.98, 2.01], "Ti": [2.05, 2.18, 2.18]}, "next_atom_beyond_those_A": 2.92, "Voronoi_volume_A3": 8.7, "Bader_charge_e": -1.31}, "over_the_lowest_form_eV": {"r²SCAN": 0.0}}, {"form": "B", "C": {"height_A": -0.11, "neighbours_A": {"Ru": [1.91, 1.95, 2.08], "Ti": [2.07, 2.07, 2.39]}, "next_atom_beyond_those_A": 2.82, "Voronoi_volume_A3": 8.9, "Bader_charge_e": -1.28}, "over_the_lowest_form_eV": {"r²SCAN": 0.38}}, {"form": "C", "C": {"height_A": -0.11, "neighbours_A": {"Ru": [1.87, 1.98, 2.12], "Ti": [1.97, 2.2, 2.38]}, "next_atom_beyond_those_A": 2.81, "Voronoi_volume_A3": 9.1, "Bader_charge_e": -1.27}, "over_the_lowest_form_eV": {"r²SCAN": 1.0}}, {"form": "D", "C": {"height_A": -0.12, "neighbours_A": {"Ru": [1.93, 1.95, 2.01], "Ti": [2.08, 2.09, 2.25]}, "next_atom_beyond_those_A": 2.55, "Voronoi_volume_A3": 8.6, "Bader_charge_e": -1.27}, "over_the_lowest_form_eV": {"r²SCAN": 1.09}}, {"form": "E", "C": {"height_A": -2.03, "neighbours_A": {"Ru": [1.97, 1.99, 1.99, 2.02, 2.06, 2.08]}, "next_atom_beyond_those_A": 3.25, "Voronoi_volume_A3": 8.2, "Bader_charge_e": -0.9}, "over_the_lowest_form_eV": {"r²SCAN": 1.14}}, {"form": "F", "C": {"height_A": -0.12, "neighbours_A": {"Ru": [1.86, 2.05, 2.05], "Ti": [1.97, 2.21, 2.4]}, "next_atom_beyond_those_A": 2.87, "Voronoi_volume_A3": 9.1, "Bader_charge_e": -1.27}, "over_the_lowest_form_eV": {"r²SCAN": 1.22}}, {"form": "G", "C": {"height_A": -0.05, "neighbours_A": {"Ru": [1.9, 2.04, 2.1], "Ti": [2.01, 2.16, 2.27]}, "next_atom_beyond_those_A": 2.85, "Voronoi_volume_A3": 9.4, "Bader_charge_e": -1.25}, "over_the_lowest_form_eV": {"r²SCAN": 1.24}}, {"form": "H", "C": {"height_A": -0.11, "neighbours_A": {"Ru": [1.88, 2.01, 2.04], "Ti": [1.96, 2.26, 2.3]}, "next_atom_beyond_those_A": 2.58, "Voronoi_volume_A3": 8.8, "Bader_charge_e": -1.25}, "over_the_lowest_form_eV": {"r²SCAN": 1.57}}], "lowest_form_over_the_lowest_state_of_C_here_eV": {"r²SCAN": 0.0, "PBEsol": 0.0, "RPBE": 0.0}, "main_hops": [{"hop": 1, "between_forms": ["B", "G"], "atoms_that_move_A": [["C", 2.27]], "C_at_the_top": {"height_A": -0.13, "neighbours_A": {"Ru": [1.87, 1.97, 2.15], "Ti": [1.97, 2.16]}, "next_atom_beyond_those_A": 2.56, "Voronoi_volume_A3": 9.2, "Bader_charge_e": -1.22}, "top_over_its_two_ends_eV": {"r²SCAN": [1.35, 0.49]}, "top_over_the_lowest_form_eV": {"r²SCAN": 1.73}}, {"hop": 2, "between_forms": ["D", "F"], "atoms_that_move_A": [["C", 1.46]], "C_at_the_top": {"height_A": -0.14, "neighbours_A": {"Ru": [1.86, 1.97, 2.3], "Ti": [2.01, 2.14]}, "next_atom_beyond_those_A": 2.68, "Voronoi_volume_A3": 9.4, "Bader_charge_e": -1.2}, "top_over_its_two_ends_eV": {"r²SCAN": [0.69, 0.56]}, "top_over_the_lowest_form_eV": {"r²SCAN": 1.78}}, {"hop": 3, "between_forms": ["H", "E"], "atoms_that_move_A": [["C", 1.95]], "C_at_the_top": {"height_A": -0.96, "neighbours_A": {"Ru": [1.84, 1.85, 1.86]}, "next_atom_beyond_those_A": 2.29, "Voronoi_volume_A3": 9.9, "Bader_charge_e": -0.81}, "top_over_its_two_ends_eV": {"r²SCAN": [0.94, 1.38]}, "top_over_the_lowest_form_eV": {"r²SCAN": 2.51}}, {"hop": 4, "between_forms": ["C", "E"], "atoms_that_move_A": [["C", 2.86]], "C_at_the_top": {"height_A": -1.49, "neighbours_A": {"Ru": [1.85, 1.89, 1.94, 2.0]}, "next_atom_beyond_those_A": 2.62, "Voronoi_volume_A3": 9.5, "Bader_charge_e": -0.76}, "top_over_its_two_ends_eV": {"r²SCAN": [1.56, 1.42]}, "top_over_the_lowest_form_eV": {"r²SCAN": 2.56}}], "lowest_route_along_[2-1-10]": {"hops_in_a_repeat": 10, "repeat_A": {"[2-1-10]": 5.41, "[01-10]": 9.37}, "highest_hop": 4, "migration_barrier_eV": {"r²SCAN": 2.56, "PBEsol": 2.58, "RPBE": 2.34}}, "lowest_route_along_[01-10]": {"hops_in_a_repeat": 10, "repeat_A": {"[2-1-10]": 5.41, "[01-10]": 9.37}, "highest_hop": 4, "migration_barrier_eV": {"r²SCAN": 2.56, "PBEsol": 2.58, "RPBE": 2.34}}}], "result": {"in the perfect crystal": {"carried_in_r²SCAN_by": "C as an interstitial", "activation_energy_eV": {"r²SCAN": 1.46, "PBEsol": 1.58, "RPBE": 1.39}}, "along [2-1-10]": {"carried_in_r²SCAN_by": "C as an interstitial", "activation_energy_eV": {"r²SCAN": 2.56, "PBEsol": 2.58, "RPBE": 2.34}}, "along [01-10]": {"carried_in_r²SCAN_by": "C as an interstitial", "activation_energy_eV": {"r²SCAN": 2.56, "PBEsol": 2.58, "RPBE": 2.34}}, "segregation_energy_eV_negative_if_bound": {"r²SCAN": -2.02, "PBEsol": -1.97, "RPBE": -1.81}, "easiest_top_over_the_lowest_state_in_the_perfect_crystal_eV": {"r²SCAN": 0.54, "PBEsol": 0.61, "RPBE": 0.53}, "easiest_direction_less_the_perfect_crystal_eV": {"r²SCAN": 1.1, "PBEsol": 1.0, "RPBE": 0.95}, "agreement": "The methods agree on the sign. In r²SCAN, PBEsol and RPBE the activation energy is higher along the interface. They span 0.15 eV, or 14% of the largest.", "with_the_segregation_energy_counted": {"about": "That difference plus the segregation energy is the change in the activation energy of the flux of C, while it's dilute and in equilibrium with the perfect crystal. A strongly bound one soon fills its sites, and then gains less.", "easiest_direction_less_the_perfect_crystal_eV": {"r²SCAN": -0.92, "PBEsol": -0.97, "RPBE": -0.87}, "agreement": "The methods agree on the sign. In r²SCAN, PBEsol and RPBE that flux has a lower activation energy along the interface. They span 0.10 eV, or 10% of the largest."}, "log10_rates": {"about": "The common logarithm of (kT/h) exp(−E/kT), per second, with that activation energy as E. The prefactor is assumed, and entropies and correlation are left out, so it may be off by a few powers of ten.", "at_100_C": {"easiest direction": {"r²SCAN": -21.7, "PBEsol": -22.0, "RPBE": -18.7, "spread": 3.3}, "perfect crystal": {"r²SCAN": -6.8, "PBEsol": -8.4, "RPBE": -5.9, "spread": 2.5}}, "at_400_C": {"easiest direction": {"r²SCAN": -6.0, "PBEsol": -6.2, "RPBE": -4.4, "spread": 1.8}, "perfect crystal": {"r²SCAN": 2.2, "PBEsol": 1.3, "RPBE": 2.7, "spread": 1.4}}}}, "structures": {"of": "C as an interstitial, at the interface, relaxed in r²SCAN", "cell_A": [[10.8172, 0.0, 0.0], [-5.4086, 9.368, 0.0], [5.4086, -3.1227, 22.3658]], "interface_at_z_A": 11.18, "symbols": "Ru Ru Ru Ru Ru Ru Ru Ru Ru Ru Ru Ru Ru Ru Ru Ru N N N N N N N N N N N N N Ti Ti Ti Ti Ti Ti Ti Ti Ti Ti Ti Ti Ti Ru Ru Ru Ru Ru Ru Ru Ru Ru Ru Ru Ru Ru Ru Ru Ru Ru Ru Ru Ru Ru Ru Ru Ru Ru Ru Ru Ru Ru Ru Ru Ru Ru Ru Ru Ru Ru Ru Ru Ru Ru Ru Ru Ru Ru Ru Ru Ru Ru Ru Ru Ru Ru Ru Ru Ru Ru Ru Ru Ru Ru Ru Ru Ru Ru Ru Ru Ru Ru Ru Ru Ru Ru Ru Ru Ru Ru Ru Ru Ru Ti Ti Ti Ti Ti Ti Ti Ti Ti Ti Ti Ti Ti N N N N N N N N N N N N N Ti Ti Ti Ti Ti Ti Ti Ti Ti Ti Ti Ti Ti N N N N N N N N N N N N N Ti Ti Ti Ti Ti Ti Ti Ti Ti Ti Ti Ti Ti C", "lowest_form_A": [[1.18, 5.91, 21.86], [5.34, -1.08, 21.86], [3.97, 1.2, 21.75], [2.53, 3.52, 21.76], [3.86, 5.81, 21.76], [8.02, -1.2, 21.86], [6.76, 1.18, 21.76], [5.32, 3.51, 21.74], [6.6, 5.89, 21.74], [10.68, -1.15, 21.75], [9.41, 1.17, 21.76], [8.02, 3.59, 21.74], [9.32, 6.0, 21.76], [13.42, -1.06, 21.76], [12.06, 1.21, 21.77], [10.7, 3.58, 21.75], [9.99, 3.34, 18.35], [12.06, 1.21, 18.32], [2.09, 4.08, 18.36], [14.12, -0.96, 18.36], [4.12, 1.94, 18.35], [5.0, 4.84, 18.37], [0.02, 6.22, 18.4], [6.19, -0.24, 18.4], [7.04, 2.65, 18.37], [7.91, 5.51, 18.37], [8.33, -2.35, 18.4], [9.15, 0.51, 18.36], [11.24, -1.65, 18.35], [8.7, 2.21, 19.55], [10.82, 0.04, 19.5], [11.66, 2.86, 19.5], [12.87, -2.19, 19.55], [2.87, 0.72, 19.5], [3.78, 3.61, 19.55], [9.57, 5.0, 19.54], [4.91, -1.5, 19.53], [5.77, 1.47, 19.54], [6.65, 4.33, 19.54], [1.76, 5.74, 19.53], [7.88, -0.61, 19.53], [4.61, 6.52, 19.54], [10.67, 0.45, 1.58], [9.34, 2.79, 1.55], [8.0, 5.11, 1.52], [6.62, 7.46, 1.55], [2.57, 0.4, 1.58], [1.25, 2.79, 1.58], [-0.1, 5.11, 1.53], [-1.48, 7.43, 1.53], [5.26, 0.41, 1.53], [3.94, 2.77, 1.55], [2.6, 5.14, 1.53], [1.23, 7.46, 1.51], [7.96, 0.44, 1.53], [6.62, 2.77, 1.52], [5.28, 5.13, 1.52], [3.92, 7.49, 1.53], [9.3, -0.34, 3.65], [7.97, 2.0, 3.64], [6.62, 4.34, 3.63], [5.26, 6.68, 3.64], [1.2, -0.35, 3.67], [-0.14, 2.01, 3.67], [-1.48, 4.35, 3.64], [-2.85, 6.67, 3.64], [3.92, -0.36, 3.65], [2.58, 2.0, 3.66], [1.23, 4.36, 3.65], [-0.13, 6.68, 3.64], [6.62, -0.35, 3.63], [5.27, 1.99, 3.64], [3.92, 4.34, 3.64], [2.56, 6.69, 3.64], [7.95, 0.46, 5.8], [6.61, 2.8, 5.78], [5.26, 5.12, 5.81], [3.9, 7.47, 5.8], [10.64, 0.45, 5.8], [9.3, 2.8, 5.81], [7.95, 5.13, 5.81], [6.59, 7.45, 5.8], [2.54, 0.43, 5.79], [1.2, 2.8, 5.78], [-0.16, 5.14, 5.81], [-1.52, 7.45, 5.78], [5.25, 0.44, 5.8], [3.92, 2.79, 5.8], [2.56, 5.13, 5.81], [1.2, 7.46, 5.8], [9.28, -0.33, 7.93], [7.96, 2.04, 7.94], [6.6, 4.35, 7.94], [5.22, 6.68, 7.92], [11.97, -0.35, 7.88], [10.65, 2.03, 7.87], [9.3, 4.38, 7.92], [7.92, 6.7, 7.92], [3.85, -0.36, 7.89], [2.55, 1.99, 7.86], [1.2, 4.36, 7.9], [-0.18, 6.7, 7.94], [6.59, -0.33, 7.88], [5.27, 2.02, 7.91], [3.9, 4.33, 7.92], [2.54, 6.68, 7.94], [7.98, 0.51, 10.06], [6.61, 2.82, 10.08], [5.22, 5.09, 10.09], [3.85, 7.51, 10.07], [10.6, 0.52, 9.99], [9.37, 2.86, 10.07], [7.92, 5.18, 10.09], [6.48, 7.5, 10.07], [2.46, 0.41, 9.97], [1.23, 2.79, 9.94], [-0.1, 5.16, 10.06], [-1.58, 7.47, 10.06], [5.09, 0.47, 9.97], [3.89, 2.7, 10.05], [2.54, 5.11, 10.07], [1.17, 7.4, 10.05], [7.55, 7.19, 12.29], [9.53, 5.05, 12.29], [5.06, -1.42, 12.33], [0.76, 2.91, 12.3], [1.66, 5.78, 12.34], [7.94, -0.78, 12.42], [3.01, 0.78, 12.31], [3.78, 3.66, 12.3], [4.62, 6.45, 12.29], [10.87, -0.11, 12.31], [5.9, 1.44, 12.31], [6.68, 4.32, 12.3], [8.74, 2.13, 12.3], [-1.62, 6.72, 13.49], [0.41, 4.57, 13.47], [1.27, 7.44, 13.54], [2.49, 2.44, 13.43], [3.33, 5.31, 13.49], [9.62, -1.23, 13.52], [4.62, 0.25, 13.49], [5.42, 3.14, 13.47], [6.28, 6.0, 13.47], [12.55, -0.48, 13.44], [7.51, 0.94, 13.53], [8.32, 3.82, 13.47], [10.41, 1.64, 13.44], [7.93, 5.52, 14.68], [9.99, 3.36, 14.67], [0.02, 6.23, 14.69], [12.09, 1.2, 14.64], [2.09, 4.08, 14.67], [2.94, 6.96, 14.71], [3.34, -0.96, 14.67], [4.17, 1.94, 14.68], [5.0, 4.82, 14.68], [11.26, -1.68, 14.68], [6.25, -0.24, 14.73], [7.07, 2.65, 14.69], [9.18, 0.48, 14.69], [9.58, 5.04, 15.92], [11.65, 2.88, 15.9], [1.67, 5.77, 15.94], [2.92, 0.73, 15.9], [3.75, 3.62, 15.91], [4.6, 6.49, 15.93], [5.0, -1.44, 15.94], [5.82, 1.45, 15.93], [6.66, 4.33, 15.92], [12.92, -2.16, 15.92], [7.91, -0.72, 15.95], [8.74, 2.16, 15.92], [10.84, 0.0, 15.91], [8.32, 3.83, 17.16], [10.4, 1.68, 17.16], [0.42, 4.57, 17.17], [12.49, -0.47, 17.15], [2.49, 2.42, 17.15], [3.33, 5.3, 17.16], [9.16, 6.72, 17.16], [4.57, 0.24, 17.17], [5.39, 3.13, 17.16], [6.26, 6.02, 17.16], [6.66, -1.92, 17.21], [7.48, 0.97, 17.17], [9.57, -1.19, 17.17], [6.45, -0.28, 11.1]], "top_of_the_easiest_route_A": [[1.18, 5.91, 21.86], [5.34, -1.08, 21.86], [3.97, 1.2, 21.75], [2.53, 3.52, 21.76], [3.86, 5.81, 21.76], [8.02, -1.2, 21.86], [6.76, 1.18, 21.76], [5.32, 3.51, 21.74], [6.6, 5.89, 21.74], [10.68, -1.15, 21.75], [9.41, 1.17, 21.76], [8.02, 3.59, 21.74], [9.32, 6.0, 21.76], [13.42, -1.06, 21.76], [12.06, 1.21, 21.77], [10.7, 3.58, 21.75], [9.99, 3.34, 18.35], [12.06, 1.21, 18.32], [2.09, 4.08, 18.36], [14.12, -0.96, 18.36], [4.12, 1.94, 18.35], [5.0, 4.84, 18.37], [0.02, 6.22, 18.4], [6.19, -0.24, 18.4], [7.04, 2.65, 18.37], [7.91, 5.51, 18.37], [8.33, -2.35, 18.4], [9.15, 0.51, 18.36], [11.24, -1.65, 18.35], [8.7, 2.21, 19.55], [10.82, 0.04, 19.5], [11.66, 2.86, 19.5], [12.87, -2.19, 19.55], [2.87, 0.72, 19.5], [3.78, 3.61, 19.55], [9.57, 5.0, 19.54], [4.91, -1.5, 19.53], [5.77, 1.47, 19.54], [6.65, 4.33, 19.54], [1.76, 5.74, 19.53], [7.88, -0.61, 19.53], [4.61, 6.52, 19.54], [10.68, 0.44, 1.58], [9.35, 2.78, 1.55], [8.01, 5.1, 1.52], [6.63, 7.45, 1.54], [2.58, 0.4, 1.58], [1.26, 2.78, 1.58], [-0.09, 5.1, 1.53], [-1.46, 7.42, 1.52], [5.27, 0.4, 1.53], [3.95, 2.76, 1.54], [2.61, 5.13, 1.53], [1.24, 7.45, 1.5], [7.97, 0.43, 1.52], [6.63, 2.76, 1.52], [5.29, 5.12, 1.52], [3.93, 7.48, 1.53], [9.32, -0.36, 3.65], [7.99, 1.98, 3.64], [6.64, 4.33, 3.63], [5.27, 6.66, 3.64], [1.22, -0.37, 3.66], [-0.12, 2.0, 3.67], [-1.46, 4.33, 3.65], [-2.82, 6.66, 3.64], [3.94, -0.39, 3.64], [2.59, 1.97, 3.66], [1.25, 4.34, 3.65], [-0.11, 6.66, 3.65], [6.64, -0.37, 3.64], [5.3, 1.97, 3.63], [3.94, 4.33, 3.63], [2.58, 6.67, 3.64], [7.99, 0.42, 5.8], [6.65, 2.77, 5.79], [5.28, 5.09, 5.8], [3.93, 7.44, 5.81], [10.68, 0.42, 5.78], [9.34, 2.77, 5.81], [7.98, 5.1, 5.81], [6.62, 7.43, 5.79], [2.58, 0.4, 5.77], [1.24, 2.76, 5.78], [-0.12, 5.1, 5.82], [-1.48, 7.43, 5.8], [5.29, 0.39, 5.79], [3.93, 2.77, 5.74], [2.6, 5.1, 5.82], [1.24, 7.44, 5.82], [9.32, -0.36, 7.91], [8.01, 2.01, 7.91], [6.66, 4.32, 7.94], [5.27, 6.64, 7.92], [12.02, -0.38, 7.86], [10.71, 1.99, 7.87], [9.34, 4.34, 7.93], [7.96, 6.67, 7.9], [3.93, -0.4, 7.9], [2.62, 1.94, 7.86], [1.26, 4.3, 7.91], [-0.12, 6.65, 7.93], [6.63, -0.37, 7.94], [5.31, 1.95, 7.8], [3.96, 4.28, 7.92], [2.59, 6.63, 7.94], [8.0, 0.43, 10.07], [7.0, 2.95, 10.34], [5.3, 5.09, 10.1], [3.88, 7.48, 10.06], [10.66, 0.46, 9.95], [9.51, 2.82, 10.06], [7.99, 5.22, 10.07], [6.54, 7.46, 10.06], [2.53, 0.32, 9.97], [1.33, 2.7, 9.96], [-0.02, 5.1, 10.06], [-1.52, 7.35, 10.04], [5.21, 0.06, 10.28], [3.96, 2.64, 10.1], [2.62, 5.02, 10.08], [1.26, 7.38, 10.06], [7.53, 7.2, 12.3], [9.53, 5.06, 12.29], [5.02, -1.43, 12.38], [0.74, 2.94, 12.3], [1.65, 5.8, 12.33], [7.88, -0.74, 12.32], [2.99, 0.81, 12.32], [3.74, 3.67, 12.31], [4.6, 6.47, 12.29], [10.84, -0.08, 12.3], [5.85, 1.5, 12.29], [6.65, 4.35, 12.38], [8.7, 2.15, 12.33], [-1.65, 6.73, 13.5], [0.4, 4.59, 13.48], [1.25, 7.46, 13.52], [2.47, 2.45, 13.45], [3.32, 5.33, 13.5], [9.57, -1.2, 13.47], [4.59, 0.26, 13.51], [5.39, 3.16, 13.49], [6.26, 6.04, 13.49], [12.53, -0.46, 13.44], [7.47, 0.96, 13.5], [8.32, 3.84, 13.49], [10.39, 1.66, 13.44], [7.92, 5.54, 14.7], [9.98, 3.37, 14.68], [0.0, 6.25, 14.69], [12.06, 1.22, 14.64], [2.07, 4.1, 14.67], [2.91, 6.99, 14.69], [3.32, -0.95, 14.68], [4.16, 1.95, 14.68], [4.98, 4.84, 14.7], [11.24, -1.66, 14.68], [6.23, -0.23, 14.7], [7.06, 2.65, 14.7], [9.15, 0.49, 14.67], [9.57, 5.04, 15.93], [11.64, 2.89, 15.9], [1.66, 5.78, 15.94], [2.91, 0.74, 15.91], [3.74, 3.63, 15.92], [4.58, 6.51, 15.93], [4.99, -1.44, 15.94], [5.81, 1.46, 15.93], [6.65, 4.34, 15.93], [12.9, -2.15, 15.92], [7.9, -0.71, 15.94], [8.73, 2.16, 15.92], [10.82, 0.01, 15.9], [8.32, 3.83, 17.16], [10.39, 1.68, 17.15], [0.41, 4.57, 17.17], [12.48, -0.47, 17.16], [2.48, 2.42, 17.16], [3.33, 5.3, 17.17], [9.15, 6.72, 17.17], [4.57, 0.25, 17.17], [5.39, 3.14, 17.16], [6.25, 6.02, 17.16], [6.65, -1.91, 17.2], [7.47, 0.97, 17.17], [9.56, -1.19, 17.17], [5.72, 1.79, 9.69]]}, "run_times": ["search for forms and paths on the learned potential PET-MAD, 13 runs (96 to 188 atoms): 2 to 2,363 s each on 8 vCPUs (AMD EPYC).", "search for forms and paths on the learned potential PET-MAD (188 atoms): 2,007 s on 16 vCPUs (AMD EPYC).", "r²SCAN relaxations of forms, paths and saddles in the DFT code, 25 runs (187 to 188 atoms): 240 to 7,691 s each on 16 vCPUs (AMD EPYC, Intel Xeon).", "r²SCAN single point, with a search for lower electronic states, in the DFT code, 13 runs (187 to 188 atoms): 77 to 96 s each on one H100.", "PBEsol stresses of the perfect crystal, for its lattice, in the DFT code (2 atoms): 13 s on 16 vCPUs (AMD EPYC).", "PBEsol single point, with a search for lower electronic states, in the DFT code, 4 runs (187 to 188 atoms): 45 to 46 s each on one H100.", "RPBE stresses of the perfect crystal, for its lattice, in the DFT code (2 atoms): 13 s on 16 vCPUs (AMD EPYC).", "RPBE single point, with a search for lower electronic states, in the DFT code, 4 runs (187 to 188 atoms): 42 to 49 s each on one H100.", "r²SCAN single point, with a search for lower electronic states, in the DFT code (187 atoms): 119 s on one H200.", "PBEsol single point, with a search for lower electronic states, in the DFT code (187 atoms): 71 s on one H200.", "RPBE single point, with a search for lower electronic states, in the DFT code (187 atoms): 74 s on one H200.", "r²SCAN relaxations of forms, paths and saddles in the DFT code, 3 runs (96 to 97 atoms): 248 to 505 s each on 8 vCPUs (AMD EPYC, Intel Xeon).", "r²SCAN single point, with a search for lower electronic states, in the DFT code, 4 runs (96 to 97 atoms): 584 to 2,350 s each on 8 vCPUs (AMD EPYC, Intel Xeon).", "PBEsol single point, with a search for lower electronic states, in the DFT code, 4 runs (96 to 97 atoms): 355 to 608 s each on 8 vCPUs (AMD EPYC).", "RPBE single point, with a search for lower electronic states, in the DFT code, 4 runs (96 to 97 atoms): 338 to 861 s each on 8 vCPUs (AMD EPYC, Intel Xeon)."]}